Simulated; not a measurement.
{"formula": "Ti4TaNi5Sn5", "space_group": "R3m", "property": "Bader charges", "method": {"name": "r²SCAN, with Bader's analysis of the density", "program": "our DFT code", "known_error": "In our tests on over 100 crystals, our DFT code's and VASP's mean charges of an element differed by 0.01 e in the median, and by about 0.3 e at most, in perchlorates, where our DFT code's match a calculation with all the electrons."}, "notes": ["Sites are numbered by element in the order of the structure's list, and are given only where an element's atoms differ by 0.05 e or more.", "A Bader charge is not an oxidation state: in a salt it's usually smaller, and in an alloy it also counts how the atoms share the space.", "Our own script averages the atoms' charges, and gives any maximum of the density on a bond between two like atoms of a non-metal or metalloid to those atoms.", "Electrons between the atoms, as in an electride, count as an atom's unless the density has a maximum there.", "The values leave out spin–orbit coupling."], "structure": {"cell": {"a": 4.182, "c": 51.255}, "sites": [["Ti", "3a", 0, 0, 0], ["Ti", "3a", 0, 0, 0.1986], ["Ti", "3a", 0, 0, 0.3993], ["Ti", "3a", 0, 0, 0.799], ["Ta", "3a", 0, 0, 0.5997], ["Ni", "3a", 0, 0, 0.0492], ["Ni", "3a", 0, 0, 0.2501], ["Ni", "3a", 0, 0, 0.4491], ["Ni", "3a", 0, 0, 0.6492], ["Ni", "3a", 0, 0, 0.8491], ["Sn", "3a", 0, 0, 0.0992], ["Sn", "3a", 0, 0, 0.3005], ["Sn", "3a", 0, 0, 0.4989], ["Sn", "3a", 0, 0, 0.6995], ["Sn", "3a", 0, 0, 0.8986]], "relaxed_in": "r²SCAN", "starting_structure": "a guess, made by putting other elements into another crystal's structure, and relaxing or resizing it with learned potentials"}, "values": {"mean_charges_e": {"Ti": 1.39, "Ta": 1.21, "Ni": -1.13, "Sn": -0.22}, "charges_of_unlike_sites_e": {"Ni1": -1.16, "Ni2": -1.1, "Ni3": -1.16, "Ni4": -1.12, "Ni5": -1.14, "Sn1": -0.24, "Sn2": -0.16, "Sn3": -0.25, "Sn4": -0.25, "Sn5": -0.2}, "mean_basin_volumes_Å3": {"Ti": 11.3, "Ta": 16.2, "Ni": 16.7, "Sn": 22.8}}, "ground_state": {"method": "r²SCAN", "program": "our DFT code", "energy_above_hull_meV_per_atom": 14, "magnetic_order": "none"}, "notes_on_the_results": {"notes": ["The remaining notes are on the crystal's structure and ground state.", "The ground state's Fermi level lies about 0.4 eV above a gap of about 0.4 eV, with 1 electron between them for every 15 atoms."]}, "run_times": {"this_property": ["Our DFT code, r²SCAN single point with Bader charges (15 atoms, 361 k-points): 2.0 min on 4 vCPUs (AMD EPYC)."]}}